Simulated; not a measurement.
{"formula": "ZnRu2O6", "space_group": "P4_2/mnm", "property": "magnetic ordering temperature, exchange couplings and magnons", "method": {"name": "r²SCAN linear response, with a classical Monte Carlo", "program": "The DFT code and UppASD 6.0.2"}, "notes": ["The spins are turned slightly, with all the electrons free to relax, and the energy is mapped on E = −Σ J e·e over pairs of unit vectors, so a positive J favours parallel spins.", "The magnons are from linear spin-wave theory without anisotropy.", "The Curie–Weiss temperature is much rougher than an ordering temperature, and can have the wrong sign where couplings compete.", "A coupling's neighbours are the number of such pairs that an atom of its first site has, on average.", "With the same couplings, quantum spins S would have mean-field and Curie–Weiss temperatures (S + 1)/S times as large as these classical ones.", "The remaining notes are on the crystal's structure and ground state.", "r²SCAN can choose the wrong magnetic order, or give one to a crystal that really has none."], "caution": "Some of these results are doubtful; see the notes after them.", "structure": {"cell": {"a": 4.592, "c": 9.074}, "sites": [["Zn", "2a", 0, 0, 0], ["Ru", "4e", 0, 0, 0.3296], ["O", "4f", 0.3165, 0.3165, 0], ["O", "8j", 0.2983, 0.2983, 0.3247]], "relaxed_in": "r²SCAN", "starting_structure": "a guess, made by putting other elements into another crystal's structure, and relaxing or resizing it with learned potentials"}, "values": {"neel_temperature_K": 540, "mean_field_temperature_K": 836, "curie_weiss_temperature_K": -944, "model_keeps_the_order": true, "magnon_bandwidth_meV": 190, "fastest_magnon_speed_km_per_s": 73, "slowest_magnon_speed_km_per_s": 52, "mean_spins_with_what_they_induce_μB": {"Ru": 2.24}, "chief_couplings": [{"pair": "Ru–Ru", "distance_Å": 3.09, "neighbours": 1, "spins": "opposed", "J_meV": -86.4}, {"pair": "Ru–Ru", "distance_Å": 3.55, "neighbours": 4, "spins": "opposed", "J_meV": -32.3}, {"pair": "Ru–Ru", "distance_Å": 5.54, "neighbours": 4, "spins": "opposed", "J_meV": -1.3}, {"pair": "Ru–Ru", "distance_Å": 5.58, "neighbours": 8, "spins": "parallel", "J_meV": -1.1}, {"pair": "Ru–Ru", "distance_Å": 5.98, "neighbours": 1, "spins": "opposed", "J_meV": -6.8}, {"pair": "Ru–Ru", "distance_Å": 6.49, "neighbours": 4, "spins": "parallel", "J_meV": -1.3}]}, "ground_state": {"method": "r²SCAN", "program": "dft", "energy_above_hull_meV_per_atom": 0, "magnetic_order": "antiferromagnetic"}, "notes_on_the_results": {"notes": ["In this calculation it is an insulator, with a gap of 0.31 eV. That is judged on a k-mesh, between whose points so narrow a gap may close.", "All of one atom's couplings add up to: Ru +216 meV. In such a sum each counts as positive where it favours this order. The model fades them out between 7 and 14 Å, and each sum is of the faded ones, though the chief couplings are given whole. In the model, parallel spins lie 230 meV per spin above this order, with the structure held.", "In the model this order is stable against every small turn, so no spiral, canting or other order lies lower.", "The response is on a k-mesh of 144 points, with a smearing of 0.05 eV.", "Moments on 4d and 5d elements, here Ru, often shrink when they're turned far, which this model leaves out.", "The remaining notes are on the crystal's structure and ground state.", "Without a U, the gap in r²SCAN of a compound with moments on an open d shell can be several times too narrow.", "The ground state leaves out spin–orbit coupling, which is strong on Ru, and can change or remove the moments, and with them the order and any gap."]}, "run_times": {"this_property": ["r²SCAN single point (18 atoms, 72 k-points, spin-polarised, light settings): 16 s on 4 vCPUs (AMD EPYC).", "r²SCAN single point with exchange couplings (18 atoms, 144 k-points, spin-polarised): 1.9 min on 16 vCPUs (Intel Xeon).", "UppASD, classical Heisenberg Monte Carlo temperature scan with the model's ground state and spin waves (4 spins and 498 couplings per cell, supercells of some thousands of spins): 2.6 min on 2 vCPUs (AMD EPYC).", "Together these used 37 vCPU-minutes."]}}